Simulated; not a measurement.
{"series": "Single impacts of Ar at 25 eV on fluorinated monoclinic HfO₂(-111), with 18.3 F per nm², along the normal", "what_changes": "the aim", "about": "These values are gathered from the members' own records, and the series may have further members that aren't given here. A pair of members is compared in the methods that have both. The methods disagree on it if two put it in opposite orders, each by more than any stated margin, and it's otherwise too close to tell if one is within that margin. Signs are counted likewise. A percentage is null where the mean size is within the margin. Agreement between methods doesn't show that they're right.", "quantities": [{"quantity": "the share of its energy that the projectile takes away, in %", "methods_and_checks": ["Each value is from one trajectory of a neutral atom into a slab at rest, by Born–Oppenheimer dynamics in VASP in the functional that is named. It hasn't been checked against measurements. The periodic cells are small, which can change what leaves and the damage. Such cells were tested against much larger ones with Ar, on a learned potential. Where either cell lost an atom off its top, both lost as many in about 70%. The counts of broken bonds differed by 28% of their mean. Bonds are judged by distance."], "members": [{"member": "a point 0.1 Å from the highest Hf atom", "note": "In r²SCAN: The Ar is reflected, and keeps 3.50 eV (14.0% of its energy). Nothing else leaves within 231 fs. Once relaxed, atoms of the slab that have moved by over 1 Å: 2 F (the deepest began 0.7 Å beneath the host's top), of which 1 took a like atom's place. The furthest move is 2.65 Å. Bonds between its remaining atoms that are broken: 4 Hf–F and 3 Hf–O. New ones: 4 Hf–F and 1 Hf–O (2.18 to 2.45 Å).", "r²SCAN": 14.0}, {"member": "a point 0.1 Å from the highest atom, which is F", "note": "In r²SCAN: The Ar is reflected, and keeps 0.34 eV (1.4% of its energy). Nothing else leaves within 393 fs. Once relaxed, atoms of the slab that have moved by over 1 Å: 1 Hf and 5 F (the deepest began 0.3 Å beneath the host's top), of which 2 took a like atom's place. The furthest move is 3.08 Å. Bonds between its remaining atoms that are broken: 8 Hf–F and 3 Hf–O. New ones: 5 Hf–F (1.91 to 2.71 Å). Its own record lists a doubt.", "r²SCAN": 1.4, "PBEsol": 2.5}, {"member": "a point 0.1 Å from the middle of the widest gap between the top atoms", "note": "In r²SCAN: The Ar is reflected, and keeps 8.23 eV (32.9% of its energy). Nothing else leaves within 181 fs. Once relaxed, atoms of the slab that have moved by over 1 Å: none. The furthest move is 0.73 Å. Bonds between its remaining atoms that are broken: 1 Hf–F. New ones: none. That is only a rearrangement, within 0.2 eV of the untouched slab's energy.", "r²SCAN": 32.9, "PBEsol": 32.6}, {"member": "point 1 of an evenly scattered sequence", "note": "In r²SCAN: The Ar is reflected, and keeps 3.08 eV (12.3% of its energy). Nothing else leaves within 248 fs. Once relaxed, atoms of the slab that have moved by over 1 Å: none. The furthest move is 0.74 Å. Bonds between its remaining atoms that are broken: 1 Hf–F. New ones: none. That is only a rearrangement, within 0.2 eV of the untouched slab's energy.", "r²SCAN": 12.3}, {"member": "point 2 of an evenly scattered sequence", "note": "In r²SCAN: The Ar is reflected, and keeps 1.07 eV (4.3% of its energy). Nothing else leaves within 534 fs. Once relaxed, atoms of the slab that have moved by over 1 Å: none. The furthest move is 0.69 Å. Bonds between its remaining atoms that are broken: 1 Hf–F. New ones: none. That is only a rearrangement, within 0.2 eV of the untouched slab's energy. Its own record lists a doubt.", "r²SCAN": 4.3}], "agreement": {"margin": 1.0, "PBEsol against r²SCAN": {"on_each_member's_sign": {"agree": 2, "disagree": 0}, "on_each_pair's_order": {"agree": 1, "disagree": 0}, "mean_difference": 0.4, "mean_absolute_difference_as_percent_of_the_mean_size": 4.1, "mean_absolute_difference_in_changes_between_members_as_percent_of_their_mean_size": 4.4}}}, {"quantity": "the projectile's greatest depth beneath the host's highest atom, in Å", "methods_and_checks": ["Each value is from one trajectory of a neutral atom into a slab at rest, by Born–Oppenheimer dynamics in VASP in the functional that is named. It hasn't been checked against measurements."], "members": [{"member": "a point 0.1 Å from the highest Hf atom", "r²SCAN": -1.78}, {"member": "a point 0.1 Å from the highest atom, which is F", "note": "Its own record lists a doubt.", "r²SCAN": -2.68, "PBEsol": -2.68}, {"member": "a point 0.1 Å from the middle of the widest gap between the top atoms", "r²SCAN": -1.0, "PBEsol": -1.0}, {"member": "point 1 of an evenly scattered sequence", "r²SCAN": -0.43}, {"member": "point 2 of an evenly scattered sequence", "note": "Its own record lists a doubt.", "r²SCAN": -0.73}], "agreement": {"margin": 0.1, "PBEsol against r²SCAN": {"on_each_member's_sign": {"agree": 2, "disagree": 0}, "on_each_pair's_order": {"agree": 1, "disagree": 0}, "mean_difference": 0.0, "mean_absolute_difference_as_percent_of_the_mean_size": 0.0, "mean_absolute_difference_in_changes_between_members_as_percent_of_their_mean_size": 0.0}}}, {"quantity": "the greatest kinetic energy of any of the slab's atoms, in eV", "methods_and_checks": ["Each value is from one trajectory of a neutral atom into a slab at rest, by Born–Oppenheimer dynamics in VASP in the functional that is named. It hasn't been checked against measurements."], "members": [{"member": "a point 0.1 Å from the highest Hf atom", "r²SCAN": 13.78}, {"member": "a point 0.1 Å from the highest atom, which is F", "note": "Its own record lists a doubt.", "r²SCAN": 13.26, "PBEsol": 12.84}, {"member": "a point 0.1 Å from the middle of the widest gap between the top atoms", "r²SCAN": 6.86, "PBEsol": 7.01}, {"member": "point 1 of an evenly scattered sequence", "r²SCAN": 5.59}, {"member": "point 2 of an evenly scattered sequence", "note": "Its own record lists a doubt.", "r²SCAN": 7.62}], "agreement": {"margin": 0.2, "PBEsol against r²SCAN": {"on_each_member's_sign": {"agree": 2, "disagree": 0}, "on_each_pair's_order": {"agree": 1, "disagree": 0}, "mean_difference": -0.135, "mean_absolute_difference_as_percent_of_the_mean_size": 2.8, "mean_absolute_difference_in_changes_between_members_as_percent_of_their_mean_size": 8.9}}}, {"quantity": "the potential energy at the step with the greatest force on the projectile, in eV", "methods_and_checks": ["Single points in VASP on structures from one r²SCAN trajectory for each member, counted from the slab at rest and the projectile far away. All the methods share those structures, and what an impact leaves is partly chance, so their agreement doesn't make a jump between members a trend. No such energy has been checked against a measurement."], "members": [{"member": "a point 0.1 Å from the highest Hf atom", "r²SCAN": 9.07, "r²SCAN+rVV10": 8.95, "PBEsol": 8.63, "RPBE": 9.49}, {"member": "a point 0.1 Å from the highest atom, which is F", "note": "Its own record lists a doubt.", "r²SCAN": 12.07, "r²SCAN+rVV10": 11.96, "PBEsol": 11.57, "RPBE": 12.51}, {"member": "a point 0.1 Å from the middle of the widest gap between the top atoms", "r²SCAN": 17.91, "r²SCAN+rVV10": 17.68, "PBEsol": 17.16, "RPBE": 18.93}, {"member": "point 1 of an evenly scattered sequence", "r²SCAN": 5.65, "r²SCAN+rVV10": 5.47, "PBEsol": 5.31, "RPBE": 6.24}, {"member": "point 2 of an evenly scattered sequence", "note": "Its own record lists a doubt.", "r²SCAN": 7.61, "r²SCAN+rVV10": 7.44, "PBEsol": 7.1, "RPBE": 8.27}], "agreement": {"margin": 0.2, "all methods": {"on_each_member's_sign": {"agree": 5, "disagree": 0}, "on_each_pair's_order": {"agree": 10, "disagree": 0}}, "r²SCAN+rVV10 against r²SCAN": {"on_each_member's_sign": {"agree": 5, "disagree": 0}, "on_each_pair's_order": {"agree": 10, "disagree": 0}, "mean_difference": -0.162, "mean_absolute_difference_as_percent_of_the_mean_size": 1.5, "mean_absolute_difference_in_changes_between_members_as_percent_of_their_mean_size": 1.0}, "PBEsol against r²SCAN": {"on_each_member's_sign": {"agree": 5, "disagree": 0}, "on_each_pair's_order": {"agree": 10, "disagree": 0}, "mean_difference": -0.508, "mean_absolute_difference_as_percent_of_the_mean_size": 4.9, "mean_absolute_difference_in_changes_between_members_as_percent_of_their_mean_size": 3.1}, "RPBE against r²SCAN": {"on_each_member's_sign": {"agree": 5, "disagree": 0}, "on_each_pair's_order": {"agree": 10, "disagree": 0}, "mean_difference": 0.626, "mean_absolute_difference_as_percent_of_the_mean_size": 6.0, "mean_absolute_difference_in_changes_between_members_as_percent_of_their_mean_size": 4.9}}}, {"quantity": "the lasting energy of the relaxed slab and of all that left it, in eV", "methods_and_checks": ["Single points in VASP on structures from one r²SCAN trajectory for each member, counted from the slab at rest and the projectile far away. All the methods share those structures, and what an impact leaves is partly chance, so their agreement doesn't make a jump between members a trend. No such energy has been checked against a measurement. The periodic cells are small, which can change what leaves and the damage. Such cells were tested against much larger ones with Ar, on a learned potential. Where either cell lost an atom off its top, both lost as many in about 70%. The counts of broken bonds differed by 28% of their mean. Bonds are judged by distance."], "members": [{"member": "a point 0.1 Å from the highest Hf atom", "r²SCAN": 1.23, "r²SCAN+rVV10": 1.26, "PBEsol": 1.24, "RPBE": 1.0}, {"member": "a point 0.1 Å from the highest atom, which is F", "note": "Its own record lists a doubt.", "r²SCAN": 0.98, "r²SCAN+rVV10": 1.27, "PBEsol": 0.92, "RPBE": -0.29}, {"member": "a point 0.1 Å from the middle of the widest gap between the top atoms", "r²SCAN": -0.01, "r²SCAN+rVV10": 0.02, "PBEsol": 0.01, "RPBE": -0.12}, {"member": "point 1 of an evenly scattered sequence", "r²SCAN": -0.01, "r²SCAN+rVV10": 0.02, "PBEsol": 0.01, "RPBE": -0.15}, {"member": "point 2 of an evenly scattered sequence", "note": "Its own record lists a doubt.", "r²SCAN": 0.04, "r²SCAN+rVV10": 0.09, "PBEsol": 0.05, "RPBE": -0.17}], "agreement": {"margin": 0.3, "all methods": {"on_each_member's_sign": {"agree": 1, "disagree": 0, "too_close_to_tell": 4}, "on_each_pair's_order": {"agree": 3, "disagree": 0, "too_close_to_tell": 7}}, "r²SCAN+rVV10 against r²SCAN": {"on_each_member's_sign": {"agree": 2, "disagree": 0, "too_close_to_tell": 3}, "on_each_pair's_order": {"agree": 6, "disagree": 0, "too_close_to_tell": 4}, "mean_difference": 0.086, "mean_absolute_difference_as_percent_of_the_mean_size": 18.9, "mean_absolute_difference_in_changes_between_members_as_percent_of_their_mean_size": 15.6}, "PBEsol against r²SCAN": {"on_each_member's_sign": {"agree": 2, "disagree": 0, "too_close_to_tell": 3}, "on_each_pair's_order": {"agree": 6, "disagree": 0, "too_close_to_tell": 4}, "mean_difference": 0.0, "mean_absolute_difference_as_percent_of_the_mean_size": 5.3, "mean_absolute_difference_in_changes_between_members_as_percent_of_their_mean_size": 4.9}, "RPBE against r²SCAN": {"on_each_member's_sign": {"agree": 1, "disagree": 0, "too_close_to_tell": 4}, "on_each_pair's_order": {"agree": 3, "disagree": 0, "too_close_to_tell": 7}, "mean_difference": -0.392, "mean_absolute_difference_as_percent_of_the_mean_size": 86.3, "mean_absolute_difference_in_changes_between_members_as_percent_of_their_mean_size": 69.5}}}]}